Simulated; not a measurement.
{"series": "Zn clusters on β-Si₃N₄(10-10) with 4.5 NH₂ and 4.5 NH per nm²", "what_changes": "the number of atoms", "about": "These values are gathered from the members' own records, and the series may have further members that aren't given here. A pair of members is compared in the methods that have both. The methods disagree on it if two put it in opposite orders, each by more than any stated margin, and it's otherwise too close to tell if one is within that margin. Signs are counted likewise. A percentage is null where the mean size is within the margin. Agreement between methods doesn't show that they're right.", "quantities": [{"quantity": "heaped less flat, for the whole cluster (positive if flat is lower), in eV", "methods_and_checks": ["Slab DFT in our DFT code, on the lowest flat and heaped clusters that a search with learned potentials and DFT found. Each semilocal method relaxed those, and any hybrid's or VASP's values are single points. A positive binding is a gain. One that breaks or much stretches a bond of the slab counts as reacted, and is used only where no other was found, or where most clusters react. A cluster is heaped if an atom sits on top of others, or stands over 1.2 Å above one and clearly further from the slab, so an upright one counts. Any other is called flat, and can be tilted, puckered or even three-dimensional. Either may be a saddle. This method missed our own marks against measurements. In r²SCAN+rVV10, dimers' binding on metals had a median error of 47% (0.09 eV; always guessing the measured median gives 34%), too strong in 6 of 14, with the right sign in 10 of 11 changes over 0.1 eV. Lone atoms' binding, nearly all on metals, had a median error of 26% (0.53 eV; always guessing the measured median gives 15%), too strong in 21 of 26, with the right sign in 48 of 62 changes over 0.1 eV. Whether the flat cluster of six is the lower gave the observed wetting in 50 of 59 pairs, and wrongly said 'wets' in 9 and 'does not wet' in 0, while guessing that metals alone are wetted gets 50. No nitride, silica or passivated face was among these. The search can miss a form's lowest cluster, and the slab, its mesh or a sheet's cell can be too small. A search of twice the effort from another seed, on 25 random pairs whose surface mostly stays intact, ended over 0.1 eV lower for 8 of 129 structures and as much higher for 1 (by at most 1.2 eV, or 11% of that one's binding against free atoms). It found 6 forms that the first hadn't, and missed 3. With a denser mesh (and a metal one layer thicker) or a wider sheet, the binding per atom of 12 clusters of four against free atoms moved by at most 0.09 eV (2%). Heaped less flat moved by at most 0.11 eV (10% of its mean size), but for one case whose new search missed the lowest heap, by 2.0 eV."], "members": [{"member": "2 atoms", "r²SCAN+rVV10": 0.16, "PBEsol": 0.09, "rev-vdW-DF2": 0.14, "HSE06+D3(BJ)": 0.27}, {"member": "3 atoms", "note": "Its own record lists doubts.", "r²SCAN+rVV10": 0.28, "PBEsol": 0.21, "rev-vdW-DF2": 0.09}, {"member": "4 atoms", "note": "Its own record lists doubts.", "r²SCAN+rVV10": -0.66, "PBEsol": -0.75, "rev-vdW-DF2": -0.42, "HSE06+D3(BJ)": -0.37}, {"member": "5 atoms", "note": "Its flat form's atoms differ in height by 1.3 Å, so that form isn't a level layer. Its own record lists doubts.", "r²SCAN+rVV10": -1.25, "PBEsol": -1.33, "rev-vdW-DF2": -0.65}, {"member": "6 atoms", "note": "Its own record lists doubts.", "r²SCAN+rVV10": -1.66, "PBEsol": -1.83, "HSE06+D3(BJ)": -1.06}], "agreement": {"margin": 0.05, "all methods": {"on_each_member's_sign": {"agree": 5, "disagree": 0}, "on_each_pair's_order": {"agree": 9, "disagree": 0, "too_close_to_tell": 1}}, "PBEsol against r²SCAN+rVV10": {"on_each_member's_sign": {"agree": 5, "disagree": 0}, "on_each_pair's_order": {"agree": 10, "disagree": 0}, "mean_difference": -0.096, "mean_absolute_difference_as_percent_of_the_mean_size": 12.0, "mean_absolute_difference_in_changes_between_members_as_percent_of_their_mean_size": 4.2}, "rev-vdW-DF2 against r²SCAN+rVV10": {"on_each_member's_sign": {"agree": 4, "disagree": 0}, "on_each_pair's_order": {"agree": 5, "disagree": 0, "too_close_to_tell": 1}, "mean_difference": 0.158, "mean_absolute_difference_as_percent_of_the_mean_size": 44.7, "mean_absolute_difference_in_changes_between_members_as_percent_of_their_mean_size": 48.6}, "HSE06+D3(BJ) against r²SCAN+rVV10": {"on_each_member's_sign": {"agree": 3, "disagree": 0}, "on_each_pair's_order": {"agree": 3, "disagree": 0}, "mean_difference": 0.333, "mean_absolute_difference_as_percent_of_the_mean_size": 40.3, "mean_absolute_difference_in_changes_between_members_as_percent_of_their_mean_size": 26.9}}}, {"quantity": "binding of the last atom, against a lone adatom, in eV", "methods_and_checks": ["Slab DFT in our DFT code, on the lowest flat and heaped clusters that a search with learned potentials and DFT found. Each semilocal method relaxed those, and any hybrid's or VASP's values are single points. A positive binding is a gain. One that breaks or much stretches a bond of the slab counts as reacted, and is used only where no other was found, or where most clusters react. A cluster is heaped if an atom sits on top of others, or stands over 1.2 Å above one and clearly further from the slab, so an upright one counts. Any other is called flat, and can be tilted, puckered or even three-dimensional. Either may be a saddle. This method missed our own marks against measurements. In r²SCAN+rVV10, dimers' binding on metals had a median error of 47% (0.09 eV; always guessing the measured median gives 34%), too strong in 6 of 14, with the right sign in 10 of 11 changes over 0.1 eV. Lone atoms' binding, nearly all on metals, had a median error of 26% (0.53 eV; always guessing the measured median gives 15%), too strong in 21 of 26, with the right sign in 48 of 62 changes over 0.1 eV. Whether the flat cluster of six is the lower gave the observed wetting in 50 of 59 pairs, and wrongly said 'wets' in 9 and 'does not wet' in 0, while guessing that metals alone are wetted gets 50. No nitride, silica or passivated face was among these. The search can miss a form's lowest cluster, and the slab, its mesh or a sheet's cell can be too small. A search of twice the effort from another seed, on 25 random pairs whose surface mostly stays intact, ended over 0.1 eV lower for 8 of 129 structures and as much higher for 1 (by at most 1.2 eV, or 11% of that one's binding against free atoms). It found 6 forms that the first hadn't, and missed 3. With a denser mesh (and a metal one layer thicker) or a wider sheet, the binding per atom of 12 clusters of four against free atoms moved by at most 0.09 eV (2%). Heaped less flat moved by at most 0.11 eV (10% of its mean size), but for one case whose new search missed the lowest heap, by 2.0 eV."], "members": [{"member": "2 atoms", "r²SCAN+rVV10": 0.14, "PBEsol": 0.18, "rev-vdW-DF2": 0.06, "HSE06+D3(BJ)": 0.11}, {"member": "3 atoms", "note": "Its own record lists doubts.", "r²SCAN+rVV10": 0.64, "PBEsol": 0.68, "rev-vdW-DF2": 0.07}, {"member": "4 atoms", "note": "Its own record lists doubts.", "r²SCAN+rVV10": 1.01, "PBEsol": 1.11, "rev-vdW-DF2": 0.6}, {"member": "5 atoms", "note": "Its flat form's atoms differ in height by 1.3 Å, so that form isn't a level layer. Its own record lists doubts.", "r²SCAN+rVV10": 0.36, "PBEsol": 0.45, "rev-vdW-DF2": 0.18}, {"member": "6 atoms", "note": "Its own record lists doubts.", "r²SCAN+rVV10": 0.5, "PBEsol": 0.55, "rev-vdW-DF2": 0.24}], "agreement": {"margin": 0.05, "all methods": {"on_each_member's_sign": {"agree": 5, "disagree": 0}, "on_each_pair's_order": {"agree": 7, "disagree": 2, "too_close_to_tell": 1}}, "PBEsol against r²SCAN+rVV10": {"on_each_member's_sign": {"agree": 5, "disagree": 0}, "on_each_pair's_order": {"agree": 10, "disagree": 0}, "mean_difference": 0.064, "mean_absolute_difference_as_percent_of_the_mean_size": 12.1, "mean_absolute_difference_in_changes_between_members_as_percent_of_their_mean_size": 8.4}, "rev-vdW-DF2 against r²SCAN+rVV10": {"on_each_member's_sign": {"agree": 5, "disagree": 0}, "on_each_pair's_order": {"agree": 7, "disagree": 2, "too_close_to_tell": 1}, "mean_difference": -0.3, "mean_absolute_difference_as_percent_of_the_mean_size": 56.6, "mean_absolute_difference_in_changes_between_members_as_percent_of_their_mean_size": 59.9}}}, {"quantity": "energy per atom over the bulk metal, in eV", "methods_and_checks": ["Slab DFT in our DFT code, on the lowest flat and heaped clusters that a search with learned potentials and DFT found. Each semilocal method relaxed those, and any hybrid's or VASP's values are single points. A positive binding is a gain. One that breaks or much stretches a bond of the slab counts as reacted, and is used only where no other was found, or where most clusters react. A cluster is heaped if an atom sits on top of others, or stands over 1.2 Å above one and clearly further from the slab, so an upright one counts. Any other is called flat, and can be tilted, puckered or even three-dimensional. Either may be a saddle. This method missed our own marks against measurements. In r²SCAN+rVV10, dimers' binding on metals had a median error of 47% (0.09 eV; always guessing the measured median gives 34%), too strong in 6 of 14, with the right sign in 10 of 11 changes over 0.1 eV. Lone atoms' binding, nearly all on metals, had a median error of 26% (0.53 eV; always guessing the measured median gives 15%), too strong in 21 of 26, with the right sign in 48 of 62 changes over 0.1 eV. Whether the flat cluster of six is the lower gave the observed wetting in 50 of 59 pairs, and wrongly said 'wets' in 9 and 'does not wet' in 0, while guessing that metals alone are wetted gets 50. No nitride, silica or passivated face was among these. The search can miss a form's lowest cluster, and the slab, its mesh or a sheet's cell can be too small. A search of twice the effort from another seed, on 25 random pairs whose surface mostly stays intact, ended over 0.1 eV lower for 8 of 129 structures and as much higher for 1 (by at most 1.2 eV, or 11% of that one's binding against free atoms). It found 6 forms that the first hadn't, and missed 3. With a denser mesh (and a metal one layer thicker) or a wider sheet, the binding per atom of 12 clusters of four against free atoms moved by at most 0.09 eV (2%). Heaped less flat moved by at most 0.11 eV (10% of its mean size), but for one case whose new search missed the lowest heap, by 2.0 eV."], "members": [{"member": "2 atoms", "r²SCAN+rVV10": 1.38, "PBEsol": 1.38, "rev-vdW-DF2": 0.88}, {"member": "3 atoms", "note": "Its own record lists doubts.", "r²SCAN+rVV10": 1.19, "PBEsol": 1.19, "rev-vdW-DF2": 0.86}, {"member": "4 atoms", "note": "Its own record lists doubts.", "r²SCAN+rVV10": 1.0, "PBEsol": 0.98, "rev-vdW-DF2": 0.73}, {"member": "5 atoms", "note": "Its flat form's atoms differ in height by 1.3 Å, so that form isn't a level layer. Its own record lists doubts.", "r²SCAN+rVV10": 1.02, "PBEsol": 0.99, "rev-vdW-DF2": 0.73}, {"member": "6 atoms", "note": "Its own record lists doubts.", "r²SCAN+rVV10": 1.0, "PBEsol": 0.98, "rev-vdW-DF2": 0.72}], "agreement": {"margin": 0.04, "all methods": {"on_each_member's_sign": {"agree": 5, "disagree": 0}, "on_each_pair's_order": {"agree": 6, "disagree": 0, "too_close_to_tell": 4}}, "PBEsol against r²SCAN+rVV10": {"on_each_member's_sign": {"agree": 5, "disagree": 0}, "on_each_pair's_order": {"agree": 7, "disagree": 0, "too_close_to_tell": 3}, "mean_difference": -0.014, "mean_absolute_difference_as_percent_of_the_mean_size": 1.3, "mean_absolute_difference_in_changes_between_members_as_percent_of_their_mean_size": 8.4}, "rev-vdW-DF2 against r²SCAN+rVV10": {"on_each_member's_sign": {"agree": 5, "disagree": 0}, "on_each_pair's_order": {"agree": 6, "disagree": 0, "too_close_to_tell": 4}, "mean_difference": -0.334, "mean_absolute_difference_as_percent_of_the_mean_size": 29.9, "mean_absolute_difference_in_changes_between_members_as_percent_of_their_mean_size": 53.7}}}]}